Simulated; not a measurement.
{"title": "Diffusion of Si through NbO-type WN, as an interstitial", "series": ["Guests in NbO-type WN, between the sites", "Si in conducting nitrides, between the sites"], "method": "Plane-wave PAW DFT in our DFT code, in a neutral periodic cell of the ideal crystal, of fixed size, at 0 K, with no zero-point energy or spin–orbit coupling. The learned potentials PET-MAD-S 1.6 and PET-OMat-S 1.0 proposed starting structures, and give none of the values. r²SCAN relaxed them with quicker settings: a 2×2×2 k-mesh, a smearing of 0.2 eV, coarser grids, larger cores for a host's late metals, and plane waves that fade out around 390 eV. r²SCAN's energies are single points at those structures, on a 6×6×6 mesh (interpolated from a coarser one) with that cutoff at 510 eV and a search for lower electronic and magnetic states, and are extrapolated from a smearing of 0.1 eV to none. PBEsol, RPBE and optB86b-vdW gave single points on the coarse mesh, with spin only where r²SCAN has moments and with those structures stretched to each one's own lattice, and take r²SCAN's correction for the mesh. HSE06 did likewise at r²SCAN's lattice, for r²SCAN's lowest form and highest saddle alone, though a hybrid on so coarse a mesh is unreliable in a conductor.", "search": "As the barrier was high, each potential first led a narrow search of its own. Since a low form had been set aside, a wider search let a displaced atom go about 5.8 Å from the guest, in place of 4.7. That one isn't kept. In the one that is, the potential found 39 forms and tried 244 paths between them. Over all the searches, r²SCAN made 71 relaxations, screened the saddles that could matter by single points, and made 30 climbing-image elastic bands, from bent starts. No saddle's vibrations were calculated. The search lets the guest push out a host atom that stays near, but adds no other defect to the ideal crystal. This is diffusion through the perfect lattice, while in a real film grain boundaries are often much faster.", "definitions": "The migration barrier is the highest saddle of the lowest path found on which the guest can travel without end, over the defect's lowest form. The highest saddle over the guest's own element is the solution energy plus the barrier. The guest comes from diamond-cubic Si. A relaxation volume is by how much the defect would swell a free crystal, and directions are on the conventional cell's three axes.", "known_errors": "Interstitials' barriers in compounds haven't been checked against measurements. In tests, a final mesh 1.6 times as dense moved 9 barriers by 0.01 eV on average (0.4% of their size, and 0.03 eV at most), and 21 vacancies' formation energies by 0.03 eV on average (1.4% of their size, and 0.13 eV at most). Cells of twice the size moved 14 barriers by 0.09 eV on average (3.0% of their size, and 0.39 eV at most), and 12 vacancies' formation energies by 0.07 eV on average (2.3% of their size, and 0.29 eV at most). VASP in our DFT code's place moved 7 barriers by 0.01 eV on average (0.3% of their size, and 0.02 eV at most), and 4 vacancies' formation energies by 0.01 eV on average (0.3% of their size, and 0.02 eV at most). The search can miss a lower path or form. Of 53 routes that a test searched again, twice as hard and with other potentials, 4 ended with a saddle or a resting form over 0.1 eV lower, and 2 with one that much higher, by up to 23% of the barrier. ", "doubts": ["Some of these results are doubtful; see the notes after them."], "host": {"name": "NbO-type WN", "structure": "NbO type, which is rock salt with ordered vacancies on a quarter of both sites", "space_group": "Pm-3m (221)", "r²SCAN lattice constants, Å": [4.101, 4.101, 4.101], "r²SCAN bulk modulus, GPa": 371, "supercell": "96 sites, at least 11.6 Å from their images", "formation energy, eV per atom": {"r²SCAN": -0.48, "PBEsol": -0.55, "RPBE": -0.24, "optB86b-vdW": -0.54}, "r²SCAN mean Bader charges, e": {"W": 1.51, "N": -1.51}, "r²SCAN chemical potentials, in eV from the pure elements'": {"W-rich": {"W": 0.0, "N": -0.96}, "N-rich": {"W": -0.96, "N": 0.0}}}, "values": {"migration barrier, eV": {"r²SCAN": 7.11, "PBEsol": 6.93, "RPBE": 6.47, "optB86b-vdW": 6.66, "HSE06": 7.77}, "solution energy, eV": {"r²SCAN": -0.62, "PBEsol": -0.7, "RPBE": -0.22, "optB86b-vdW": -0.5}, "highest saddle over the guest's own element, eV": {"r²SCAN": 6.49, "PBEsol": 6.23, "RPBE": 6.25, "optB86b-vdW": 6.16}, "directions": "That barrier is for travel in all three dimensions.", "agreement": "r²SCAN, PBEsol, RPBE and optB86b-vdW put the migration barrier from 6.47 to 7.11 eV, a spread of 9% of r²SCAN's value."}, "rates": {"about": "Each is log₁₀ of a rate in s⁻¹, as ν exp(−E/kT) with that functional's energy. ν is 6.1 THz, the frequency in a sine-shaped well of the limiting hop's r²SCAN height, length and mass. That leaves out the entropy and the number of equivalent hops, which can add two or more decades, and an error of 0.1 eV is 0.75 decades at 400 °C.", "one interstitial's passages over the highest saddle": {"100 °C": {"r²SCAN": -83.2, "PBEsol": -80.9, "RPBE": -74.6, "optB86b-vdW": -77.1}, "400 °C": {"r²SCAN": -40.4, "PBEsol": -39.1, "RPBE": -35.6, "optB86b-vdW": -37.1}, "800 °C": {"r²SCAN": -20.6, "PBEsol": -19.8, "RPBE": -17.6, "optB86b-vdW": -18.5}}}, "the lowest form, in r²SCAN": {"form": "The guest lies off the sites, 2.05 Å from the nearest.", "guest's nearest atoms' distances, Å": {"N": [1.87, 1.87, 1.87, 1.87, 1.87, 1.87]}, "guest's Bader charge, e": 3.21, "guest's Bader volume, Å³": 2.7, "guest's moment, μB": 0.0, "relaxation volume, Å³": 8.0, "atoms around the guest (x y z from it, Å)": "N 1.87 0.00 0.00; N 0.00 1.87 0.00; N 0.00 -1.87 0.00; N -1.87 0.00 0.00; N 0.00 0.00 -1.87; N 0.00 0.00 1.87; W 2.12 0.00 -2.13; W 0.00 2.12 2.13; W 0.00 -2.12 2.13; W -2.12 0.00 -2.13; W -2.13 0.00 2.12; W 0.00 -2.13 -2.12; W 0.00 2.13 -2.12; W 2.13 0.00 2.12; W 2.13 2.13 0.00; W -2.13 2.13 0.00; W 2.13 -2.13 0.00; W -2.13 -2.13 0.00"}, "the highest saddle, in r²SCAN": {"on a hop in which": "the guest moves 4.06 Å", "guest's nearest atoms' distances, Å": {"W": [2.28, 2.28, 2.28, 2.28], "N": [2.86, 2.87, 2.87, 2.87]}, "guest's Bader charge, e": -0.15, "guest's Bader volume, Å³": 13.9, "guest's moment, μB": 0.0, "relaxation volume, Å³": 16.2, "atoms around the guest (x y z from it, Å)": "W 2.28 0.03 0.00; W -0.03 -2.28 0.00; W 0.11 2.28 0.00; W -2.28 -0.11 0.00; N 0.07 2.01 -2.04; N -2.01 -0.07 2.04; N 0.07 2.01 2.04; N -2.01 -0.07 -2.04; N 2.14 -0.07 -2.05; N 0.07 -2.14 -2.05; N 2.14 -0.07 2.05; N 0.07 -2.14 2.05; N 2.17 -2.17 0.00; W -1.99 1.99 -2.05; W -1.99 1.99 2.05"}, "path": {"about": "Energies here are r²SCAN's with the quicker settings, over form A, which is the lowest with the final ones. These hops can be repeated without end, and each round advances the guest by 4.1 Å along [0 0 1] on average.", "forms": {"A": {"energy, eV": 0.0, "form": "The guest lies off the sites, 2.05 Å from the nearest."}, "B": {"energy, eV": 3.59, "form": "The guest lies off the sites, 2.03 Å from the nearest. Empty or shared site: N (2.0 Å from the guest). An atom of N (3.5 Å from the guest) lies off the sites, 2.2 Å from an atom of W."}}, "hops": [{"from": "A", "to": "B", "in which": "an atom of N moves 2.89 Å", "top, eV": 6.2}, {"from": "B", "to": "B", "in which": "the guest moves 4.06 Å", "top, eV": 7.19}, {"from": "B", "to": "A", "in which": "an atom of N moves 2.89 Å", "top, eV": 6.2}]}, "notes_on_the_results": {"doubts": ["The final run for another saddle fell 0.05 eV into another electronic or magnetic state, and the atoms weren't relaxed again."]}, "run_times": ["r²SCAN relaxation of the perfect supercell, in our DFT code (96 atoms): 46 s on 16 vCPUs (AMD EPYC).", "r²SCAN single points at the full cutoff, on the fine mesh with a search for lower electronic states, and on the coarse mesh, in our DFT code, 4 runs (96 to 97 atoms): 579 to 1,331 s each on 16 vCPUs (AMD EPYC, Intel Xeon).", "single points in PBEsol, RPBE, optB86b-vdW, in our DFT code, 2 runs (96 to 97 atoms): 85 to 1,228 s each on 8 vCPUs (AMD EPYC).", "relaxations of a reference crystal or molecule in each functional, in our DFT code, 8 runs (1 to 8 atoms): 6 to 16 s each on 8 vCPUs (AMD EPYC).", "a search for forms and paths with the learned potential PET-OMat-S 1.0, which only proposes structures, 2 runs (97 atoms): 1,542 to 1,639 s each on 8 vCPUs (AMD EPYC).", "a stretch of the search for the lowest path, which is many r²SCAN relaxations and elastic bands, in our DFT code, 7 runs (97 atoms): 4 to 2,999 s each on 16 vCPUs (AMD EPYC, Intel Xeon).", "a search for forms and paths with the learned potential PET-MAD-S 1.6, which only proposes structures (97 atoms): 5,973 s on 8 vCPUs (AMD EPYC).", "single points in HSE06, in our DFT code (97 atoms): 32 s on one H200."]}